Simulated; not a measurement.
{"formula": "Zr8NiCu3", "space_group": "P4/mmm", "property": "plasma frequency and Fermi velocity", "method": {"name": "r²SCAN", "program": "The DFT code and BoltzTraP2 26.3.1", "known_error": "In our tests on 28 metals, its plasma frequencies missed the measured ones by 13% in the median and were mostly too high, most of all in the magnets Fe and FeSn, at 1.7 and 2.6 times the measured."}, "notes": ["BoltzTraP2 interpolated the bands from 600 irreducible k-points. The sums over the Fermi surface are at 300 K, without spin–orbit coupling. The plasma frequency is Drude's, unscreened. All electrons are taken to have one mean free path λ, which isn't calculated. Correlations that make electrons heavier are left out."], "structure": {"cell": {"a": 3.218, "c": 22.134}, "sites": [["Zr", "2g", 0, 0, 0.1691], ["Zr", "2g", 0, 0, 0.3252], ["Zr", "2h", 0.5, 0.5, 0.0728], ["Zr", "2h", 0.5, 0.5, 0.4222], ["Ni", "1a", 0, 0, 0], ["Cu", "1b", 0, 0, 0.5], ["Cu", "2h", 0.5, 0.5, 0.2467]], "relaxed_in": "r²SCAN", "starting_structure": "a guess, made by putting other elements into another crystal's structure, and relaxing or resizing it with learned potentials"}, "values": {"plasma_frequency_eV": 3.6, "rms_fermi_velocity_1e5_m_per_s": 4.33, "resistivity_times_mean_free_path_1e-16_ohm_m2": 17.7, "lowest_plasma_frequency_eV": 3.07, "highest_plasma_frequency_eV": 3.83, "resistivity_times_mean_free_path_along_best_axis_1e-16_ohm_m2": 14.6, "resistivity_times_mean_free_path_along_worst_axis_1e-16_ohm_m2": 30.7}, "ground_state": {"method": "r²SCAN", "program": "dft", "energy_above_hull_meV_per_atom": 15, "magnetic_order": "none"}, "notes_on_the_results": {"notes": ["The plasma frequency is 3.83 eV in the ab plane and 3.07 along c, with a root mean square of 3.60. On their own k-mesh, these sums have 0.50 states per eV and atom at the Fermi level.", "The resistivity times λ is 14.6 × 10⁻¹⁶ Ω m² in the ab plane and 30.7 along c, with a harmonic mean of 17.7."]}, "run_times": {"this_property": ["r²SCAN single point with band energies (12 atoms, 196 k-points, bands at 56 k-points): 27 s on 4 vCPUs (AMD EPYC).", "r²SCAN single point with band energies, 6 runs (12 atoms, 196 k-points): from 12 s (bands at 108 k-points) to 29 s (bands at 320 k-points) on 16 vCPUs (AMD EPYC), summing to 2.4 min.", "BoltzTraP2, band interpolation and Boltzmann transport, 4 runs (12 atoms, 11 bands): from 6 s (56 irreducible k-points) to 11 s (600 irreducible k-points) on 4 vCPUs (AMD EPYC), summing to 29 s.", "Together these used 42 vCPU-minutes."]}}